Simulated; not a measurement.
{"material": "F-43m AlAs(100) on I4mm Pb₂ZrTiO₆(110) [perovskite (100)]", "family": "junctions of semiconductors and insulators", "design": {"substrate": "Pb2ZrTiO6", "film": "AlAs", "fit": 1}, "method": "One abrupt interface between two stoichiometric slabs in vacuum, at 0 K, with the film strained to the substrate. Indices are on the axes of each space group's standard setting. Each crystal was relaxed beforehand in r²SCAN+rVV10 in VASP. The learned potential PET-MAD ranked its faces and endings, and with D3 chose the arrangement, and but for magnetic metals and some other magnets set the film's thinning and inner displacements and each slab's far face, which DFT holds as they are. r²SCAN+rVV10 in our DFT code (PAW, 480 eV, dipole correction) relaxed up to 6 Å on each side of the interface, and the same atoms of each slab alone, for up to three pairs of endings. The values are those of the pair with the highest work of separation less the cost of its two cuts, which is the potential's less what the bare slabs gain in DFT. Band edges are those of the unstrained bulk crystals in HSE06, plus any spin–orbit shift, lined up by the atoms' potentials in each slab's middle, and followed to the interface along any field there. The spin–orbit shifts of Pb₂ZrTiO₆ are HSE06's own, on that build. They're how far the whole zone's edges move, against the mean potential, when the coupling is turned on. The spin–orbit shifts of AlAs are from r²SCAN in VASP.", "check_against_measurements": {"summary": "The valence offsets were compared with published measurements on 103 pairs, whatever face was measured, and the conduction offsets on 40, many of them derived from measured gaps. They were 0.91 and 0.93 eV off (root mean square). Half of the valence offsets were within 0.38 eV, but 19 missed by over 1 eV, and the worst by 3.9 eV. Sorted afterwards, those with a face that is said to be made neutral by a partly filled plane, or with a warning of a field, did no better than predicting no change, and those with a gap of over 6 eV were about 1.2 eV off. The work and the dipole are unchecked. About a fifth of the library was added after this comparison: most of its magnets, ordered alloys and semimetals, every crystal of over 24 atoms, and those with Pr, Nd or a noble gas.", "properties": {"valence offset": {"bar": "missed, with a mean error in a change of 0.92 eV, against a bar of 0.35 and 1.76 for predicting no change", "least_change_taken_as_resolved": "0.95 eV"}, "conduction offset": {"bar": "missed, with a mean error in a change of 0.70 eV, against a bar of 0.35 and 1.42 for predicting no change", "least_change_taken_as_resolved": "0.95 eV"}}}, "known_limit": "Our DFT code often warns that a k-mesh, which is shifted off Γ, lacks the crystal's symmetry. For 107 bulk crystals with that warning, the HSE06 gaps were within 0.1 eV of VASP's. Its effect on the slabs is untested.", "warnings": ["Pb₂ZrTiO₆ is a small ordered cell, which stands for a crystal whose mixed atoms are usually disordered. Its gap and band edges may differ from a random one's by a few tenths of an eV.", "Nothing tests how far the two crystals would react in time, or whether this interface could be grown. Other faces, endings or oxygen contents can give very different values."], "caution": "Some of these results are doubtful; see the notes after them.", "substrate": {"formula": "Pb2ZrTiO6", "space_group": "I4mm", "lattice_lengths_A": [5.683, 5.683, 8.287], "face": "(110)", "cells_in_the_ending": 1, "outer_planes_before_relaxing": "ZrTiO₄, Pb₂O₂ at 2.0 Å", "on_the_relaxed_bare_face": "each element's outermost atom lies at a depth of 0.0 Å for O, 0.1 Å for Zr, 0.2 Å for Ti and 1.7 Å for Pb", "hse06_gap_eV": 3.11, "r2scan_rvv10_gap_without_spin_orbit_coupling_eV": 2.58, "spin_orbit_coupling_included": true, "bare_ionisation_energy_eV": 5.81, "bare_electron_affinity_eV": 2.7}, "film": {"formula": "AlAs", "space_group": "F-43m", "lattice_lengths_A": [5.667, 5.667, 5.667], "face": "(100)", "cells_in_the_ending": 2, "outer_planes_before_relaxing": "Al, As₂ at 1.4 Å, Al₂ at 2.8 Å", "on_the_relaxed_bare_face": "each element's outermost atom lies at a depth of 0.0 Å for As and 0.1 Å for Al", "note": "The lattice lengths are the unstrained crystal's, and the bare levels the strained film's.", "hse06_gap_eV": 1.98, "r2scan_rvv10_gap_without_spin_orbit_coupling_eV": 1.76, "spin_orbit_coupling_included": true, "bare_ionisation_energy_eV": 5.8, "bare_electron_affinity_eV": 3.82}, "fit": "2 cells of AlAs(100) on 1 of Pb₂ZrTiO₆(110), with [001] along [1-11], in 33.3 Å² and 78 atoms; the film is strained by +3.4% and +0.3% in the plane and −1.8% along its normal", "values": {"valence_offset_eV": 2.18, "conduction_offset_eV": 1.05, "work_of_separation_J_per_m2": 1.77, "shortest_distance_across_A": 1.83, "interface_dipole_eV": 2.17, "alignment": "staggered (type II), with the lower conduction edge in Pb₂ZrTiO₆ and the higher valence edge in AlAs"}, "standard_errors": {}, "definitions": {"valence_offset_eV": "The film's valence edge less the substrate's.", "conduction_offset_eV": "The film's conduction edge less the substrate's.", "work_of_separation_J_per_m2": "The energy to part the interface into two relaxed slabs, with the film still strained.", "shortest_distance_across_A": "The shortest distance between an atom of the substrate and one of the film.", "interface_dipole_eV": "How far joining raises the film's levels against the substrate's, from where a common vacuum level puts them."}, "search": ["the learned potential PET-MAD, with D3's dispersion, relaxed 32 placings of 4 pairs of endings, and has a work of separation of 1.72 J/m² for this one", "Pb₂ZrTiO₆ ends, before relaxing and in one cell of its face, in ZrTiO₄, Pb₂O₂ at 2.0 Å", "AlAs(100) is made neutral by a partly filled outer plane, and ends, before relaxing and in 2 cells of its face, in Al, As₂ at 1.4 Å, Al₂ at 2.8 Å", "Pb₂ZrTiO₆'s indices are on its ordered cell's axes, and its (110) is the (100) face of its parent perovskite"], "other_endings": null, "bonding": "shortest distance across 1.83 Å (Al–O, the film's atom first); contacts within 1.17 times their covalent radii and 0.7 Å of both atoms' shortest: Al–O 6.0 per nm² at 1.83 Å, As–Zr 3.0 per nm² at 2.72 Å, As–Ti 3.0 per nm² at 2.72 Å", "structure": {"cell_A": [[5.772, 0.0, 0.0], [-0.177, 5.769, 0.0], [0.0, 0.0, 51.2]], "symbols": "O Pb Pb O Zr Ti O O O O O Pb Pb O Zr Ti O O O O O Pb Pb O Zr Ti O O O O O Pb Pb O Zr Ti O O O O O Pb Pb O Zr Ti O O O O Al As As Al Al As As Al Al As As Al Al As As Al Al As As Al Al As As Al Al As As Al", "substrate_atoms": 50, "positions_from_the_learned_potential_A": [[4.8, 1.56, 6.88], [4.09, 3.87, 6.98], [1.29, 1.43, 6.91], [1.72, 3.7, 7.01], [4.5, 1.13, 8.88], [1.47, 4.09, 8.84], [3.43, 2.86, 8.93], [-0.03, 5.16, 8.78], [2.82, 5.53, 8.8], [0.63, 2.26, 8.98], [1.74, 3.92, 10.84], [1.43, 1.33, 10.99], [4.18, 4.1, 10.94], [4.72, 1.11, 10.97], [1.51, 4.14, 12.92], [4.49, 1.24, 12.92], [0.11, 5.5, 12.92], [3.18, 2.52, 12.92], [0.28, 2.45, 12.92], [3.16, 5.42, 12.92], [4.69, 1.05, 14.87], [4.25, 4.28, 14.93], [1.45, 1.39, 14.93], [1.72, 3.93, 14.99], [4.48, 1.25, 16.94], [1.52, 4.12, 16.94], [3.08, 2.61, 16.94], [0.2, 5.4, 16.94], [3.07, 5.33, 16.94], [0.36, 2.53, 16.94], [1.72, 3.93, 18.89], [1.45, 1.39, 18.95], [4.25, 4.28, 18.95], [4.69, 1.05, 19.01], [1.53, 4.11, 20.95], [4.45, 1.25, 20.96], [0.12, 5.49, 21.06], [3.15, 2.51, 20.9], [0.26, 2.45, 21.02], [3.14, 5.43, 20.9], [4.51, 1.07, 22.95], [4.28, 4.35, 22.96], [1.47, 1.28, 22.85], [1.88, 3.94, 23.02], [4.61, 1.34, 25.03], [1.35, 4.11, 24.86], [3.71, 3.06, 25.42], [0.05, 5.3, 24.78], [2.91, 5.51, 25.06], [0.53, 2.43, 24.68], [0.22, 4.93, 43.96], [4.54, 0.76, 44.32], [1.87, 3.34, 44.31], [0.32, 2.04, 42.86], [3.12, 4.93, 42.87], [4.62, 3.5, 41.46], [1.8, 0.59, 41.46], [0.24, 4.93, 40.05], [3.21, 2.05, 40.05], [4.7, 0.61, 38.68], [1.72, 3.49, 38.68], [0.32, 2.05, 37.26], [3.12, 4.93, 37.26], [4.61, 3.49, 35.9], [1.81, 0.61, 35.9], [0.24, 4.93, 34.48], [3.21, 2.05, 34.48], [4.7, 0.61, 33.11], [1.72, 3.49, 33.11], [0.3, 2.07, 31.7], [3.14, 4.92, 31.69], [4.58, 3.47, 30.29], [1.83, 0.64, 30.4], [0.32, 4.94, 29.0], [3.15, 2.02, 28.84], [4.84, 0.6, 27.64], [1.58, 3.49, 27.52], [3.51, 4.53, 26.49]], "relaxed_positions_A": [[4.8, 1.56, 6.88], [4.09, 3.87, 6.98], [1.29, 1.43, 6.91], [1.72, 3.7, 7.01], [4.5, 1.13, 8.88], [1.47, 4.09, 8.84], [3.43, 2.86, 8.93], [-0.03, 5.16, 8.78], [2.82, 5.53, 8.8], [0.63, 2.26, 8.98], [1.74, 3.92, 10.84], [1.43, 1.33, 10.99], [4.18, 4.1, 10.94], [4.72, 1.11, 10.97], [1.51, 4.14, 12.92], [4.49, 1.24, 12.92], [0.11, 5.5, 12.92], [3.18, 2.52, 12.92], [0.28, 2.45, 12.92], [3.16, 5.42, 12.92], [4.69, 1.05, 14.87], [4.25, 4.28, 14.93], [1.45, 1.39, 14.93], [1.72, 3.93, 14.99], [4.48, 1.25, 16.94], [1.52, 4.12, 16.94], [3.08, 2.61, 16.94], [0.2, 5.4, 16.94], [3.07, 5.33, 16.94], [0.36, 2.53, 16.94], [1.72, 3.93, 18.89], [1.45, 1.39, 18.95], [4.25, 4.28, 18.95], [4.69, 1.05, 19.01], [1.52, 4.12, 20.96], [4.46, 1.25, 20.97], [0.11, 5.49, 21.04], [3.16, 2.5, 20.89], [0.26, 2.44, 21.0], [3.15, 5.42, 20.88], [4.51, 1.07, 22.94], [4.28, 4.32, 22.97], [1.49, 1.3, 22.86], [1.87, 3.92, 23.02], [4.6, 1.34, 25.02], [1.36, 4.12, 24.88], [3.68, 3.07, 25.37], [0.03, 5.29, 24.79], [2.9, 5.51, 25.03], [0.52, 2.44, 24.66], [0.22, 4.93, 43.98], [4.54, 0.77, 44.33], [1.87, 3.35, 44.33], [0.33, 2.05, 42.88], [3.12, 4.94, 42.88], [4.63, 3.51, 41.48], [1.8, 0.6, 41.47], [0.24, 4.94, 40.06], [3.21, 2.06, 40.06], [4.7, 0.62, 38.69], [1.73, 3.5, 38.69], [0.33, 2.06, 37.28], [3.13, 4.94, 37.28], [4.61, 3.5, 35.91], [1.82, 0.62, 35.91], [0.24, 4.94, 34.5], [3.21, 2.06, 34.5], [4.7, 0.62, 33.13], [1.73, 3.5, 33.13], [0.31, 2.07, 31.71], [3.14, 4.93, 31.71], [4.59, 3.48, 30.3], [1.83, 0.64, 30.4], [0.31, 4.94, 29.0], [3.16, 2.02, 28.86], [4.83, 0.61, 27.63], [1.59, 3.48, 27.51], [3.52, 4.53, 26.45]], "largest_force_eV_per_A": 0.011}, "notes_on_the_results": {"warnings": ["AlAs's bare levels, and so the dipole, are those of its partly filled plane, and may be far from a real surface's. So may the line-up, where the crystals hardly bond.", "The crystals have begun to react or mix, and the values include that. These atoms have lost at least half of their shortest bonds to their own crystal, and are bonded to the other: 1 O of Pb₂ZrTiO₆ (from Ti to Al).", "Alone, the slab of AlAs has rearranged, moving an atom of Al by 1.4 Å. Its bare levels are that slab's, and the work is measured against it.", "The comparison with measurements had no search of the whole zone, and took every spin–orbit shift from r²SCAN, so it doesn't test how the edges of Pb₂ZrTiO₆ are found here."], "why_null": "Values of other_endings that aren't known to be sound are left out."}, "run_times": ["structure search with the learned potential PET-MAD and D3 (78 atoms): 331 s on 16 vCPUs (Intel Xeon).", "r²SCAN+rVV10 potentials and edges of a bulk crystal in our DFT code, 2 runs (2 to 10 atoms): 4 to 7 s each on 16 vCPUs (AMD EPYC).", "HSE06 band edges of a bulk crystal in our DFT code, 2 runs (2 to 10 atoms): 6 to 39 s each on 16 vCPUs (AMD EPYC, Intel Xeon).", "r²SCAN+rVV10 relaxation of a slab in our DFT code, 7 runs (28 to 78 atoms): 22 to 374 s each on 16 vCPUs (AMD EPYC, Intel Xeon).", "r²SCAN+rVV10 single point of a slab in our DFT code, 7 runs (28 to 78 atoms): 9 to 93 s each on 16 vCPUs (AMD EPYC, Intel Xeon).", "HSE06 band edges of Pb₂ZrTiO₆, at listed points and over the zone, in our DFT code (10 atoms): 21 s on 16 vCPUs (AMD EPYC).", "HSE06 band edges of Pb₂ZrTiO₆ over the zone, without and with spin–orbit coupling, each started from r²SCAN, in our DFT code (10 atoms): 351 s on 16 vCPUs (Intel Xeon).", "HSE06 band edges of AlAs, at listed points and over the zone, in our DFT code (2 atoms): 8 s on 16 vCPUs (AMD EPYC)."]}